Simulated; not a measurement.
{"material": "R-3m RbHoS₂(10-14) on C2/c Lu₂SiO₅(11-1)", "family": "junctions of semiconductors and insulators", "design": {"substrate": "Lu2SiO5", "film": "RbHoS2", "fit": 1}, "method": "One abrupt interface between two stoichiometric slabs in vacuum, at 0 K, with the film strained to the substrate. Indices are on the axes of each space group's standard setting. Each crystal was relaxed beforehand in r²SCAN+rVV10 in VASP. The learned potential PET-MAD ranked its faces and endings, and with D3 chose the arrangement, and but for magnetic metals and some other magnets set the film's thinning and inner displacements and each slab's far face, which DFT holds as they are. r²SCAN+rVV10 in our DFT code (PAW, 480 eV, dipole correction) relaxed up to 6 Å on each side of the interface, and the same atoms of each slab alone, for up to three pairs of endings. The values are those of the pair with the highest work of separation less the cost of its two cuts, which is the potential's less what the bare slabs gain in DFT. Band edges are those of the unstrained bulk crystals in HSE06, plus any spin–orbit shift from r²SCAN in VASP, lined up by the atoms' potentials in each slab's middle, and followed to the interface along any field there.", "check_against_measurements": {"summary": "The valence offsets were compared with published measurements on 103 pairs, whatever face was measured, and the conduction offsets on 40, many of them derived from measured gaps. They were 0.91 and 0.93 eV off (root mean square). Half of the valence offsets were within 0.38 eV, but 19 missed by over 1 eV, and the worst by 3.9 eV. Sorted afterwards, those with a face that is said to be made neutral by a partly filled plane, or with a warning of a field, did no better than predicting no change, and those with a gap of over 6 eV were about 1.2 eV off. The work and the dipole are unchecked. About a fifth of the library was added after this comparison: most of its magnets, ordered alloys and semimetals, every crystal of over 24 atoms, and those with Pr, Nd or a noble gas.", "properties": {"valence offset": {"bar": "missed, with a mean error in a change of 0.92 eV, against a bar of 0.35 and 1.76 for predicting no change", "least_change_taken_as_resolved": "0.95 eV"}, "conduction offset": {"bar": "missed, with a mean error in a change of 0.70 eV, against a bar of 0.35 and 1.42 for predicting no change", "least_change_taken_as_resolved": "0.95 eV"}}}, "known_limit": "Where our DFT code holds a lanthanide's 4f shell in the core, it uses pslibrary's PAW files with an added f projector. That projector was set by agreement with VASP, so a repeat in VASP isn't wholly independent.", "warnings": ["The 4f electrons of Ho and Lu are held in the core, as for a trivalent atom, by pslibrary's PAW files with an added f projector that was set by agreement with VASP.", "Only those faces of Lu₂SiO₅ that have small cells were tried, so it may have one of lower energy.", "Nothing tests how far the two crystals would react in time, or whether this interface could be grown. Other faces, endings or oxygen contents can give very different values."], "caution": "Some of these results are doubtful; see the notes after them.", "substrate": {"formula": "Lu2SiO5", "space_group": "C2/c", "lattice_lengths_A": [14.141, 6.564, 10.09], "face": "(11-1)", "cells_in_the_ending": 1, "outer_planes_before_relaxing": "LuO₂, LuSiO₃ at 0.9 Å, Lu₂O at 1.6 Å, O₂ at 2.0 Å (the cut goes through a plane of LuO₃, and leaves it partly filled, with LuO₂)", "on_the_relaxed_bare_face": "each element's outermost atom lies at a depth of 0.0 Å for O, 0.3 Å for Lu and 1.0 Å for Si", "hse06_gap_eV": 6.52, "r2scan_rvv10_gap_without_spin_orbit_coupling_eV": 5.37, "spin_orbit_coupling_included": true, "bare_ionisation_energy_eV": 7.15, "bare_electron_affinity_eV": 0.64}, "film": {"formula": "RbHoS2", "space_group": "R-3m", "lattice_lengths_A": [4.022, 4.022, 22.815], "face": "(10-14)", "cells_in_the_ending": 1, "outer_planes_before_relaxing": "RbHoS, S at 0.5 Å, RbHoS at 3.1 Å", "on_the_relaxed_bare_face": "each element's outermost atom lies at a depth of 0.0 Å for Rb, 0.1 Å for S and 0.5 Å for Ho", "note": "The lattice lengths are the unstrained crystal's, and the bare levels the strained film's.", "hse06_gap_eV": 3.16, "r2scan_rvv10_gap_without_spin_orbit_coupling_eV": 2.62, "spin_orbit_coupling_included": true, "bare_ionisation_energy_eV": 5.25, "bare_electron_affinity_eV": 2.09}, "fit": "2 cells of RbHoS₂(10-14) on 1 of Lu₂SiO₅(11-1), with [1-210] along [1-10], in 72.6 Å² and 184 atoms; the film is strained by +4.6% and −3.2% in the plane and −0.4% along its normal", "values": {"valence_offset_eV": 2.03, "conduction_offset_eV": -1.33, "work_of_separation_J_per_m2": 1.26, "shortest_distance_across_A": 2.24, "interface_dipole_eV": 0.12, "alignment": "straddling (type I), with the lower conduction edge in RbHoS₂ and the higher valence edge in RbHoS₂"}, "standard_errors": {}, "definitions": {"valence_offset_eV": "The film's valence edge less the substrate's.", "conduction_offset_eV": "The film's conduction edge less the substrate's.", "work_of_separation_J_per_m2": "The energy to part the interface into two relaxed slabs, with the film still strained.", "shortest_distance_across_A": "The shortest distance between an atom of the substrate and one of the film.", "interface_dipole_eV": "How far joining raises the film's levels against the substrate's, from where a common vacuum level puts them."}, "search": ["the learned potential PET-MAD, with D3's dispersion, relaxed 32 placings, and has a work of separation of 1.27 J/m² for this one", "Lu₂SiO₅ ends, before relaxing and in one cell of its face, in LuO₂, LuSiO₃ at 0.9 Å, Lu₂O at 1.6 Å, O₂ at 2.0 Å (the cut goes through a plane of LuO₃, and leaves it partly filled, with LuO₂)", "RbHoS₂ ends, before relaxing and in one cell of its face, in RbHoS, S at 0.5 Å, RbHoS at 3.1 Å", "the potential has no spin, and was given Y in place of Ho"], "other_endings": [], "bonding": "shortest distance across 2.24 Å (Ho–O, the film's atom first); contacts within 1.17 times their covalent radii and 0.7 Å of both atoms' shortest: Ho–O 1.4 per nm² at 2.24 Å, S–Lu 2.8 per nm² at 2.63–2.75 Å, Rb–O 6.9 per nm² at 2.68–3.26 Å, Rb–Si 1.4 per nm² at 3.41 Å", "structure": {"cell_A": [[7.795, 0.0, 0.0], [-0.168, 9.313, 0.0], [0.0, 0.0, 56.0]], "symbols": "O O Lu O O Lu O Si O Lu Lu O O O Si O O Si O O O Lu Lu O Si O Lu O O Lu O O O O Lu O O Lu O Si O Lu Lu O O O Si O O Si O O O Lu Lu O Si O Lu O O Lu O O O O Lu O O Lu O Si O Lu Lu O O O Si O O Si O O O Lu Lu O Si O Lu O O Lu O O O O Lu O O Lu O Si O Lu Lu O O O Si O O Si O O O Lu Lu O Si O Lu O O Lu O O S Rb Ho S S Rb Ho S S Rb Ho S S Rb Ho S S Rb Ho S S Rb Ho S S Rb Ho S S Rb Ho S S Rb Ho S S Rb Ho S S Rb Ho S S Rb Ho S S Rb Ho S S Rb Ho S", "substrate_atoms": 128, "positions_from_the_learned_potential_A": [[3.35, 8.35, 7.1], [0.93, 3.57, 7.25], [3.95, 6.33, 7.47], [0.49, 0.86, 7.8], [2.92, 1.81, 7.96], [1.32, 8.33, 7.95], [5.24, 4.66, 7.87], [1.37, 2.22, 8.01], [2.16, 6.2, 8.4], [4.29, 0.45, 8.64], [0.43, 4.94, 8.76], [7.36, 7.1, 8.69], [4.71, 7.14, 9.24], [5.32, 2.29, 9.28], [5.16, 3.9, 9.29], [1.05, 2.71, 9.61], [2.41, 8.71, 9.72], [6.2, 7.62, 9.73], [6.01, 9.22, 9.81], [6.54, 4.28, 10.14], [3.87, 4.37, 10.18], [3.08, 6.43, 10.63], [7.05, 1.83, 10.59], [1.3, 5.29, 10.82], [2.05, 9.25, 11.23], [6.37, 7.04, 11.24], [2.28, 3.3, 11.32], [0.66, 0.2, 11.44], [3.12, 1.27, 11.43], [7.3, 5.18, 11.98], [2.68, 8.06, 12.12], [0.36, 3.14, 12.28], [6.13, 1.33, 12.52], [3.63, 5.74, 12.7], [6.78, 8.57, 12.79], [3.4, 3.17, 13.31], [5.83, 4.28, 13.35], [4.2, 1.12, 13.37], [0.07, 6.77, 13.43], [4.25, 4.53, 13.59], [4.99, 8.49, 13.94], [7.17, 2.66, 14.11], [3.22, 7.34, 14.18], [2.57, 0.09, 14.44], [7.66, 0.18, 14.65], [0.27, 4.58, 14.89], [0.13, 6.19, 14.95], [3.91, 5.03, 15.11], [5.32, 1.78, 15.14], [1.31, 0.62, 15.31], [1.16, 2.23, 15.36], [1.57, 6.63, 15.6], [6.66, 6.72, 15.81], [5.84, 8.78, 16.08], [2.06, 4.15, 16.15], [4.08, 7.63, 16.32], [4.98, 2.28, 16.67], [1.36, 0.04, 16.82], [5.03, 5.69, 16.88], [3.4, 2.53, 16.91], [5.83, 3.64, 16.95], [2.29, 7.55, 17.47], [5.6, 1.07, 17.56], [3.1, 5.48, 17.74], [1.1, 3.69, 17.98], [6.39, 8.1, 18.16], [1.91, 1.62, 18.25], [6.16, 5.54, 18.77], [0.8, 6.64, 18.81], [6.96, 3.49, 18.84], [2.84, 9.14, 18.9], [7.01, 6.89, 19.05], [0.12, 1.54, 19.4], [2.14, 5.02, 19.58], [6.16, 0.39, 19.64], [5.33, 2.46, 19.91], [2.63, 2.54, 20.12], [3.04, 6.94, 20.36], [2.89, 8.56, 20.42], [6.68, 7.4, 20.58], [0.29, 4.14, 20.61], [4.07, 2.98, 20.77], [3.93, 4.6, 20.83], [4.33, 9.0, 21.07], [1.63, 9.08, 21.28], [0.97, 1.83, 21.54], [4.82, 6.52, 21.61], [7.01, 0.68, 21.78], [-0.05, 4.64, 22.14], [4.13, 2.4, 22.29], [0.0, 8.05, 22.35], [6.17, 4.9, 22.37], [0.8, 6.0, 22.41], [5.22, 0.6, 22.93], [0.57, 3.44, 23.03], [5.86, 7.84, 23.23], [3.86, 6.02, 23.47], [1.5, 1.1, 23.62], [4.71, 3.98, 23.75], [1.07, 7.89, 24.33], [3.54, 8.98, 24.29], [1.9, 5.84, 24.35], [5.71, 2.13, 24.45], [1.97, 9.23, 24.52], [2.88, 3.86, 24.87], [4.92, 7.35, 25.13], [1.08, 2.71, 25.12], [0.3, 4.79, 25.51], [5.44, 4.81, 25.68], [5.82, 9.25, 25.89], [5.8, 1.54, 25.96], [1.79, 0.46, 26.04], [3.11, 6.43, 26.09], [6.85, 5.26, 26.45], [6.66, 6.87, 26.43], [7.25, 2.0, 26.54], [4.6, 2.1, 26.92], [3.65, 4.2, 26.91], [-0.07, 8.67, 27.03], [1.93, 2.96, 27.27], [2.85, 7.0, 27.65], [6.91, 4.61, 27.93], [2.94, 0.97, 27.84], [1.27, 7.27, 27.84], [3.71, 8.36, 27.79], [0.15, 2.77, 28.36], [3.33, 5.67, 28.46], [0.86, 0.66, 28.66], [6.74, 5.73, 48.86], [4.87, 2.91, 48.9], [4.79, 7.52, 48.44], [6.89, 0.16, 48.49], [4.79, 7.66, 45.8], [6.82, 4.89, 45.72], [6.89, 0.31, 45.72], [4.94, 2.22, 45.53], [6.9, 0.27, 42.94], [4.85, 6.88, 42.72], [4.94, 2.23, 42.72], [6.87, 4.18, 42.51], [4.92, 2.17, 39.98], [6.77, 8.78, 39.76], [6.85, 4.12, 39.76], [4.88, 6.07, 39.54], [6.83, 4.07, 37.02], [4.95, 1.36, 36.8], [4.87, 6.02, 36.8], [6.8, 7.97, 36.58], [4.87, 6.03, 34.01], [6.9, 3.36, 33.86], [6.82, 7.93, 33.83], [5.01, 0.61, 33.72], [6.74, 8.01, 31.04], [1.03, 5.66, 30.19], [5.03, 0.58, 31.11], [6.98, 2.52, 30.8], [2.85, 5.73, 48.86], [0.97, 2.91, 48.9], [0.89, 7.52, 48.44], [3.0, 0.16, 48.49], [0.89, 7.66, 45.8], [2.92, 4.89, 45.72], [3.0, 0.31, 45.72], [1.04, 2.22, 45.53], [3.01, 0.27, 42.94], [0.96, 6.88, 42.72], [1.04, 2.23, 42.72], [2.97, 4.18, 42.51], [1.02, 2.17, 39.98], [2.87, 8.78, 39.76], [2.95, 4.12, 39.76], [0.99, 6.07, 39.54], [2.94, 4.07, 37.02], [1.05, 1.36, 36.8], [0.97, 6.02, 36.8], [2.9, 7.97, 36.58], [0.97, 6.03, 34.0], [2.95, 3.38, 33.61], [2.89, 7.94, 33.84], [1.11, 0.58, 33.66], [2.96, 8.04, 31.13], [5.06, 5.32, 30.48], [1.1, 0.49, 30.88], [3.14, 2.32, 30.25]], "relaxed_positions_A": [[3.35, 8.35, 7.1], [0.93, 3.57, 7.25], [3.95, 6.33, 7.47], [0.49, 0.86, 7.8], [2.92, 1.81, 7.96], [1.32, 8.33, 7.95], [5.24, 4.66, 7.87], [1.37, 2.22, 8.01], [2.16, 6.2, 8.4], [4.29, 0.45, 8.64], [0.43, 4.94, 8.76], [7.36, 7.1, 8.69], [4.71, 7.14, 9.24], [5.32, 2.29, 9.28], [5.16, 3.9, 9.29], [1.05, 2.71, 9.61], [2.41, 8.71, 9.72], [6.2, 7.62, 9.73], [6.01, 9.22, 9.81], [6.54, 4.28, 10.14], [3.87, 4.37, 10.18], [3.08, 6.43, 10.63], [7.05, 1.83, 10.59], [1.3, 5.29, 10.82], [2.05, 9.25, 11.23], [6.37, 7.04, 11.24], [2.28, 3.3, 11.32], [0.66, 0.2, 11.44], [3.12, 1.27, 11.43], [7.3, 5.18, 11.98], [2.68, 8.06, 12.12], [0.36, 3.14, 12.28], [6.13, 1.33, 12.52], [3.63, 5.74, 12.7], [6.78, 8.57, 12.79], [3.4, 3.17, 13.31], [5.83, 4.28, 13.35], [4.2, 1.12, 13.37], [0.07, 6.77, 13.43], [4.25, 4.53, 13.59], [4.99, 8.49, 13.94], [7.17, 2.66, 14.11], [3.22, 7.34, 14.18], [2.57, 0.09, 14.44], [7.66, 0.18, 14.65], [0.27, 4.58, 14.89], [0.13, 6.19, 14.95], [3.91, 5.03, 15.11], [5.32, 1.78, 15.14], [1.31, 0.62, 15.31], [1.16, 2.23, 15.36], [1.57, 6.63, 15.6], [6.66, 6.72, 15.81], [5.84, 8.78, 16.08], [2.06, 4.15, 16.15], [4.08, 7.63, 16.32], [4.98, 2.28, 16.67], [1.36, 0.04, 16.82], [5.03, 5.69, 16.88], [3.4, 2.53, 16.91], [5.83, 3.64, 16.95], [2.29, 7.55, 17.47], [5.6, 1.07, 17.56], [3.1, 5.48, 17.74], [1.1, 3.69, 17.98], [6.39, 8.1, 18.16], [1.91, 1.62, 18.25], [6.16, 5.54, 18.77], [0.8, 6.64, 18.81], [6.96, 3.49, 18.84], [2.84, 9.14, 18.9], [7.01, 6.89, 19.05], [0.12, 1.54, 19.4], [2.14, 5.02, 19.58], [6.16, 0.39, 19.64], [5.33, 2.46, 19.91], [2.63, 2.54, 20.12], [3.04, 6.94, 20.36], [2.89, 8.56, 20.42], [6.68, 7.4, 20.58], [0.29, 4.14, 20.61], [4.07, 2.98, 20.77], [3.93, 4.6, 20.83], [4.33, 9.0, 21.07], [1.63, 9.08, 21.28], [0.97, 1.83, 21.54], [4.82, 6.52, 21.61], [7.01, 0.68, 21.78], [-0.05, 4.64, 22.14], [4.13, 2.4, 22.29], [0.0, 8.05, 22.35], [6.17, 4.9, 22.37], [0.8, 6.0, 22.41], [5.22, 0.6, 22.93], [0.57, 3.44, 23.03], [5.87, 7.85, 23.21], [3.88, 6.03, 23.45], [1.52, 1.13, 23.59], [4.71, 3.99, 23.72], [1.1, 7.9, 24.29], [3.56, 8.98, 24.27], [1.93, 5.85, 24.32], [5.67, 2.14, 24.42], [1.99, 9.25, 24.49], [2.88, 3.88, 24.84], [4.93, 7.37, 25.09], [1.1, 2.74, 25.09], [0.33, 4.81, 25.45], [5.45, 4.8, 25.64], [5.84, 9.26, 25.86], [5.8, 1.56, 25.93], [1.8, 0.47, 26.0], [3.13, 6.45, 26.03], [6.87, 5.26, 26.39], [6.66, 6.88, 26.37], [7.27, 2.03, 26.48], [4.6, 2.11, 26.89], [3.65, 4.21, 26.86], [-0.04, 8.68, 26.96], [1.96, 2.96, 27.21], [2.85, 7.01, 27.59], [6.95, 4.6, 27.87], [2.94, 0.99, 27.79], [1.27, 7.28, 27.76], [3.69, 8.39, 27.73], [0.18, 2.78, 28.3], [3.34, 5.67, 28.39], [0.86, 0.67, 28.58], [6.73, 5.76, 48.76], [4.86, 2.94, 48.8], [4.78, 7.55, 48.34], [6.88, 0.19, 48.39], [4.78, 7.69, 45.7], [6.8, 4.92, 45.61], [6.88, 0.34, 45.62], [4.92, 2.25, 45.43], [6.89, 0.3, 42.84], [4.84, 6.91, 42.62], [4.92, 2.26, 42.62], [6.85, 4.21, 42.4], [4.91, 2.2, 39.88], [6.75, 8.81, 39.66], [6.84, 4.15, 39.66], [4.87, 6.1, 39.44], [6.82, 4.1, 36.92], [4.94, 1.39, 36.7], [4.85, 6.05, 36.69], [6.78, 8.0, 36.48], [4.85, 6.07, 33.93], [6.89, 3.39, 33.76], [6.81, 7.95, 33.76], [5.0, 0.61, 33.64], [6.73, 8.03, 30.98], [1.03, 5.66, 30.13], [5.01, 0.57, 31.06], [6.96, 2.49, 30.71], [2.83, 5.76, 48.76], [0.96, 2.94, 48.8], [0.88, 7.55, 48.34], [2.98, 0.19, 48.39], [0.88, 7.69, 45.7], [2.91, 4.92, 45.61], [2.98, 0.34, 45.62], [1.02, 2.25, 45.43], [2.99, 0.3, 42.84], [0.94, 6.91, 42.62], [1.03, 2.26, 42.62], [2.96, 4.21, 42.4], [1.01, 2.2, 39.88], [2.86, 8.81, 39.66], [2.94, 4.15, 39.66], [0.97, 6.1, 39.44], [2.92, 4.1, 36.92], [1.04, 1.39, 36.7], [0.96, 6.05, 36.69], [2.89, 8.0, 36.48], [0.95, 6.06, 33.92], [2.93, 3.41, 33.53], [2.87, 7.96, 33.76], [1.1, 0.58, 33.57], [2.94, 8.04, 31.06], [5.05, 5.34, 30.42], [1.08, 0.49, 30.8], [3.13, 2.3, 30.2]], "largest_force_eV_per_A": 0.029}, "notes_on_the_results": {"warnings": ["Lu₂SiO₅'s bare levels, and so the dipole, are those of its partly filled plane, and may be far from a real surface's. So may the line-up, where the crystals hardly bond."]}, "run_times": ["structure search with the learned potential PET-MAD and D3 (184 atoms): 428 s on 16 vCPUs (AMD EPYC).", "r²SCAN+rVV10 potentials and edges of a bulk crystal in our DFT code (32 atoms): 26 s on 16 vCPUs (AMD EPYC).", "HSE06 band edges of a bulk crystal in our DFT code (32 atoms): 62 s on 60 vCPUs (AMD EPYC).", "r²SCAN+rVV10 potentials and edges of a bulk crystal in our DFT code (4 atoms): 5 s on 16 vCPUs (AMD EPYC).", "HSE06 band edges of a bulk crystal in our DFT code (4 atoms): 28 s on 16 vCPUs (Intel Xeon).", "r²SCAN+rVV10 relaxation of a slab in our DFT code, 2 runs (128 to 184 atoms): 377 to 1,827 s each on 16 vCPUs (Intel Xeon).", "r²SCAN+rVV10 single point of a slab in our DFT code, 2 runs (128 to 184 atoms): 300 to 1,095 s each on 16 vCPUs (Intel Xeon).", "r²SCAN+rVV10 relaxation of a slab in our DFT code (56 atoms): 56 s on 16 vCPUs (Intel Xeon).", "r²SCAN+rVV10 single point of a slab in our DFT code (56 atoms): 42 s on 16 vCPUs (Intel Xeon)."]}